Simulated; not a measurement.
{"material": "P6₃/mmc V₂AlC(10-10) on P4/nmm SrTiN₂(001)", "family": "metals on semiconductors and insulators", "design": {"substrate": "SrTiN2", "film": "V2AlC", "fit": 1}, "method": "One abrupt interface between two stoichiometric slabs in vacuum, at 0 K, with the film strained to the substrate. Indices are on the axes of each space group's standard setting. Each crystal was relaxed beforehand in r²SCAN+rVV10 in VASP. The learned potential PET-MAD ranked its faces and endings, and with D3 chose the arrangement, and but for magnetic metals and some other magnets set the film's thinning and inner displacements and each slab's far face, which DFT holds as they are. r²SCAN+rVV10 in our DFT code (PAW, 480 eV, dipole correction) relaxed up to 6 Å on each side of the interface, and the same atoms of each slab alone, for up to three pairs of endings. The values are those of the pair with the highest work of separation less the cost of its two cuts, which is the potential's less what the bare slabs gain in DFT. Band edges are those of the unstrained bulk crystals in HSE06, plus any spin–orbit shift from r²SCAN in VASP, lined up by the atoms' potentials in each slab's middle, and followed to the interface along any field there.", "check_against_measurements": {"summary": "The barriers were compared with published measurements on 249 pairs, whatever face was measured and with a pair's two barriers related by its measured gap, and were 0.45 eV off for electrons and 0.53 for holes (root mean square), with the largest misses on wide gaps. Their differences between two substrates under one metal beat predicting none, though for electrons only narrowly without the gaps of over 5 eV, but those between two metals on one substrate didn't: they were 0.44 eV off against 0.38, though 70% of those measured at 0.2 eV or more had the right sign. The works were compared with those of 62 pairs, mostly from liquid drops on ceramics or glass and then raised by 28% (the median by which the solid metals' calculated surface energies exceed their liquids' measured surface tensions), and were 0.76 J/m² too high on average, most of all on nitrides, SiC and diamond, and their differences were worse than predicting none (1.04 against 0.54 J/m²). The dipole is unchecked. Where two metals' barriers were calculated to differ by 0.65 eV or more, the measured difference was typically a third of that, so a ranking of metals is the calculation's, and may not hold in real contacts. The 25 electron barriers that were calculated at 0.6 eV or less, with 1.5 eV or more for holes, were 0.5 eV too low on average. About a fifth of the library was added after this comparison: most of its magnets, ordered alloys and semimetals, every crystal of over 24 atoms, and those with Pr, Nd or a noble gas. Eleven electron barriers with those metals, seven of them Cr's, were then 0.77 eV off, or 0.43 without Cr on BN, which was 2.2 eV too low. Three more were stopped unfinished.", "properties": {"electron barrier": {"bar": "missed, with an error in a change of substrate of 0.63 eV, against a bar of 0.40 and 1.31 for predicting no change", "least_change_taken_as_resolved": "0.65 eV"}, "hole barrier": {"bar": "missed, with an error in a change of substrate of 0.80 eV, against a bar of 0.40 and 1.71 for predicting no change", "least_change_taken_as_resolved": "0.8 eV"}}, "failed": {"a barrier's change between two metals on one substrate": "an error of 0.44 eV, against a bar of 0.40 and 0.38 for predicting no change", "work of separation": "an error in a change of 1.04 J/m², against a bar of 0.45 and 0.54 for predicting no change"}}, "known_limit": "Against measurements of liquid metals on crystals with a gap, this method's works of separation did worse than predicting no change. They are those of ideal, clean faces, and can be many times the measured ones, above all on diamond, SiC and nitrides.", "warnings": ["Nothing tests how far the two crystals would react in time, or whether this interface could be grown. Other faces, endings or oxygen contents can give very different values."], "caution": "Some of these results are doubtful; see the notes after them.", "substrate": {"formula": "SrTiN2", "space_group": "P4/nmm", "lattice_lengths_A": [3.877, 3.877, 7.692], "face": "(001)", "cells_in_the_ending": 1, "outer_planes_before_relaxing": "SrN, Ti at 1.9 Å, N₂ at 2.6 Å", "on_the_relaxed_bare_face": "each element's outermost atom lies at a depth of 0.0 Å for Sr, 0.1 Å for N and 1.9 Å for Ti", "hse06_gap_eV": 1.92, "r2scan_rvv10_gap_without_spin_orbit_coupling_eV": 1.15, "spin_orbit_coupling_included": true, "bare_ionisation_energy_eV": 3.2, "bare_electron_affinity_eV": 1.29}, "film": {"formula": "V2AlC", "space_group": "P6_3/mmc", "lattice_lengths_A": [2.88, 2.88, 13.097], "face": "(10-10)", "cells_in_the_ending": 1, "outer_planes_before_relaxing": "Al, V₂ at 0.8 Å, C₂ at 1.7 Å, V₂Al at 2.5 Å", "on_the_relaxed_bare_face": "each element's outermost atom lies at a depth of 0.0 Å for Al, 0.9 Å for V and 1.4 Å for C", "note": "The lattice lengths are the unstrained crystal's, and the bare levels the strained film's.", "bare_work_function_eV": 4.38}, "fit": "2 cells of V₂AlC(10-10) on 5 of SrTiN₂(001), with [1-210] along [110], in 75.2 Å² and 200 atoms; the film is strained by +4.7% and −4.8% in the plane and +0.1% along its normal", "values": {"electron_barrier_eV": 0.14, "hole_barrier_eV": 1.78, "work_of_separation_J_per_m2": 1.08, "shortest_distance_across_A": 1.89, "interface_dipole_eV": 2.96}, "standard_errors": {"electron_barrier_eV": 0.2, "hole_barrier_eV": 0.2, "interface_dipole_eV": 0.2}, "definitions": {"electron_barrier_eV": "The substrate's conduction edge less the Fermi level.", "hole_barrier_eV": "The Fermi level less the substrate's valence edge.", "work_of_separation_J_per_m2": "The energy to part the interface into two relaxed slabs, with the film still strained.", "shortest_distance_across_A": "The shortest distance between an atom of the substrate and one of the film.", "interface_dipole_eV": "How far joining raises the film's levels against the substrate's, from where a common vacuum level puts them.", "standard_errors": "Rough allowances for tied endings, a field in a slab, charge in r²SCAN's bands or a semimetal's gap on the k-mesh. They aren't statistical, and leave out the method's own error."}, "search": ["the learned potential PET-MAD, with D3's dispersion, relaxed 32 placings, and has a work of separation of 1.14 J/m² for this one", "SrTiN₂ ends, before relaxing and in one cell of its face, in SrN, Ti at 1.9 Å, N₂ at 2.6 Å", "V₂AlC ends, before relaxing and in one cell of its face, in Al, V₂ at 0.8 Å, C₂ at 1.7 Å, V₂Al at 2.5 Å"], "other_endings": [], "bonding": "shortest distance across 1.89 Å (Al–N, the film's atom first); contacts within 1.17 times their covalent radii and 0.7 Å of both atoms' shortest: Al–N 1.3 per nm² at 1.89 Å, V–N 2.7 per nm² at 1.95 Å, Al–Sr 1.3 per nm² at 2.80 Å, V–Sr 5.3 per nm² at 2.89–3.53 Å", "structure": {"cell_A": [[3.877, 3.877, 0.0], [-11.631, 7.754, 0.0], [0.0, 0.0, 50.4]], "symbols": "Sr N Ti N N Ti N Sr Sr N Ti N N Ti N Sr Sr N Ti N N Ti N Sr Sr N Ti N N Ti N Sr Sr N Ti N N Ti N Sr Sr N Ti N N Ti N Sr Sr N Ti N N Ti N Sr Sr N Ti N N Ti N Sr Sr N Ti N N Ti N Sr Sr N Ti N N Ti N Sr Sr N Ti N N Ti N Sr Sr N Ti N N Ti N Sr Sr N Ti N N Ti N Sr Sr N Ti N N Ti N Sr Sr N Ti N N Ti N Sr Al V V C C V V Al V V Al C C V V Al V V Al C C V V Al V V Al C C V V Al V V Al C C V V Al Al V V C C V V Al V V Al C C V V Al V V Al C C V V Al V V Al C C V V Al V V Al C C V V Al", "substrate_atoms": 120, "positions_from_the_learned_potential_A": [[-7.75, 9.7, 7.7], [-5.81, 7.75, 7.85], [-5.81, 7.76, 9.67], [-7.76, 7.76, 10.33], [-5.82, 9.7, 10.33], [-7.75, 9.69, 10.99], [-7.75, 9.69, 12.81], [-5.82, 7.75, 12.92], [-7.75, 9.69, 15.41], [-5.82, 7.75, 15.52], [-5.82, 7.75, 17.35], [-7.75, 7.75, 18.01], [-5.82, 9.69, 18.01], [-7.75, 9.69, 18.68], [-7.75, 9.69, 20.51], [-5.82, 7.75, 20.61], [-7.75, 9.69, 23.1], [-5.82, 7.75, 23.21], [-5.78, 7.8, 24.98], [-7.72, 7.84, 25.58], [-5.8, 9.74, 25.77], [-7.84, 9.73, 26.42], [-7.81, 9.59, 28.39], [-5.65, 7.91, 27.76], [-3.87, 5.82, 7.7], [-1.93, 3.88, 7.85], [-1.94, 3.88, 9.67], [-3.88, 3.88, 10.33], [-1.94, 5.82, 10.33], [-3.88, 5.82, 10.99], [-3.88, 5.82, 12.81], [-1.94, 3.88, 12.92], [-3.88, 5.82, 15.41], [-1.94, 3.88, 15.52], [-1.94, 3.88, 17.35], [-3.88, 3.88, 18.01], [-1.94, 5.82, 18.01], [-3.88, 5.82, 18.68], [-3.88, 5.82, 20.51], [-1.94, 3.88, 20.61], [-3.88, 5.82, 23.1], [-1.94, 3.88, 23.21], [-1.94, 3.86, 25.05], [-3.91, 3.87, 25.82], [-1.97, 5.81, 25.8], [-3.84, 5.73, 26.42], [-3.98, 5.76, 28.39], [-1.93, 3.76, 28.95], [-7.75, 5.82, 7.7], [-5.81, 3.88, 7.85], [-5.81, 3.88, 9.67], [-3.88, 7.76, 10.33], [-5.82, 5.82, 10.33], [-7.75, 5.82, 10.99], [-7.75, 5.82, 12.81], [-1.94, 7.75, 12.92], [-7.75, 5.82, 15.41], [-1.94, 7.75, 15.52], [-1.94, 7.75, 17.35], [-3.88, 7.75, 18.01], [-5.82, 5.82, 18.01], [-7.75, 5.82, 18.68], [-7.75, 5.82, 20.51], [-1.94, 7.75, 20.61], [-7.75, 5.82, 23.1], [-1.94, 7.75, 23.21], [-1.94, 7.75, 25.05], [-3.84, 7.78, 25.77], [-5.74, 5.86, 25.59], [-7.66, 5.92, 26.26], [-7.53, 6.06, 28.04], [-1.81, 7.49, 28.3], [0.01, 1.94, 7.7], [-9.69, 7.75, 7.85], [-9.69, 7.76, 9.67], [-0.0, 0.0, 10.33], [1.93, 1.94, 10.33], [-0.0, 1.94, 10.99], [-0.0, 1.94, 12.81], [-9.69, 7.75, 12.92], [-0.0, 1.94, 15.41], [-9.69, 7.75, 15.52], [-9.69, 7.75, 17.35], [0.0, 0.0, 18.01], [1.94, 1.94, 18.01], [-0.0, 1.94, 18.68], [-0.0, 1.94, 20.51], [-9.69, 7.75, 20.61], [-0.0, 1.94, 23.1], [-9.69, 7.75, 23.21], [-9.7, 7.76, 25.04], [-7.76, 11.6, 25.8], [-9.7, 9.66, 25.82], [-0.09, 1.98, 26.42], [-0.13, 2.01, 28.21], [-9.93, 7.87, 28.29], [0.01, 5.82, 7.7], [1.94, 3.88, 7.85], [1.94, 3.88, 9.67], [-0.0, 3.88, 10.33], [-1.94, 1.94, 10.33], [-0.0, 5.82, 10.99], [0.0, 5.82, 12.81], [1.94, 3.88, 12.92], [0.0, 5.82, 15.41], [1.94, 3.88, 15.52], [1.94, 3.88, 17.35], [-0.0, 3.88, 18.01], [-1.94, 1.94, 18.01], [0.0, 5.82, 18.68], [0.0, 5.82, 20.51], [1.94, 3.88, 20.61], [0.0, 5.82, 23.1], [1.94, 3.88, 23.21], [1.92, 3.87, 25.05], [-0.02, 3.86, 25.59], [-1.96, 1.92, 25.59], [0.04, 5.73, 26.42], [0.07, 5.68, 28.21], [1.84, 3.87, 28.94], [-2.13, 1.77, 42.7], [-0.78, 6.23, 41.86], [2.34, 3.11, 41.86], [-9.36, 9.0, 41.35], [-4.59, 4.22, 41.35], [-2.41, 7.86, 40.41], [-9.6, 7.29, 40.4], [0.78, 4.67, 40.36], [-3.71, 3.35, 39.58], [3.32, 4.06, 39.59], [-6.98, 6.61, 39.71], [-10.36, 8.06, 38.77], [-1.66, 7.11, 38.77], [-5.4, 5.03, 37.92], [-8.57, 8.2, 37.92], [-2.13, 1.77, 37.94], [-0.83, 6.28, 37.14], [2.37, 3.08, 37.14], [-7.95, 5.65, 37.14], [-9.41, 9.04, 36.3], [-4.56, 4.19, 36.3], [-2.48, 7.92, 35.46], [-9.55, 7.25, 35.46], [0.78, 4.68, 35.41], [-3.72, 3.35, 34.67], [3.33, 4.06, 34.66], [-6.97, 6.62, 34.79], [-10.39, 8.08, 33.82], [-1.64, 7.08, 33.82], [-3.48, 6.96, 32.99], [-6.63, 10.12, 33.0], [-0.18, 3.72, 32.77], [-0.85, 6.32, 32.16], [2.46, 3.01, 32.16], [-7.93, 5.65, 32.55], [-9.41, 9.1, 31.16], [-4.49, 4.17, 31.16], [-2.55, 8.04, 30.99], [-9.42, 7.16, 30.99], [-7.13, 6.44, 29.84], [-0.19, 3.7, 42.7], [-2.72, 4.29, 41.86], [0.4, 1.17, 41.86], [-7.43, 10.94, 41.35], [-2.65, 6.16, 41.35], [-4.35, 5.92, 40.41], [-7.66, 9.23, 40.4], [-1.16, 2.74, 40.36], [-1.77, 5.28, 39.58], [1.39, 2.13, 39.59], [-5.04, 8.55, 39.71], [-8.42, 9.99, 38.77], [-3.6, 5.17, 38.77], [-3.46, 6.97, 37.92], [-6.63, 10.14, 37.92], [-0.19, 3.7, 37.94], [-2.77, 4.34, 37.14], [0.43, 1.14, 37.14], [-6.01, 7.58, 37.14], [-7.47, 10.98, 36.3], [-2.62, 6.13, 36.3], [-4.41, 5.98, 35.46], [-7.62, 9.19, 35.46], [-1.16, 2.74, 35.41], [-1.78, 5.3, 34.67], [1.39, 2.12, 34.67], [-5.06, 8.54, 34.77], [-8.45, 10.04, 33.82], [-3.56, 5.14, 33.82], [-5.37, 5.02, 33.02], [-8.57, 8.22, 33.02], [-2.12, 1.77, 32.77], [-2.82, 4.41, 32.16], [0.5, 1.11, 32.15], [-6.11, 7.48, 32.41], [-7.49, 11.03, 31.17], [-2.55, 6.09, 31.17], [-4.29, 5.94, 30.27], [-7.64, 9.28, 30.27], [-5.05, 8.53, 30.45]], "relaxed_positions_A": [[-7.75, 9.7, 7.7], [-5.81, 7.75, 7.85], [-5.81, 7.76, 9.67], [-7.76, 7.76, 10.33], [-5.82, 9.7, 10.33], [-7.75, 9.69, 10.99], [-7.75, 9.69, 12.81], [-5.82, 7.75, 12.92], [-7.75, 9.69, 15.41], [-5.82, 7.75, 15.52], [-5.82, 7.75, 17.35], [-7.75, 7.75, 18.01], [-5.82, 9.69, 18.01], [-7.75, 9.69, 18.68], [-7.75, 9.69, 20.51], [-5.82, 7.75, 20.61], [-7.75, 9.69, 23.1], [-5.82, 7.75, 23.21], [-5.78, 7.79, 24.99], [-7.72, 7.83, 25.59], [-5.8, 9.73, 25.76], [-7.82, 9.73, 26.41], [-7.81, 9.61, 28.36], [-5.65, 7.92, 27.82], [-3.87, 5.82, 7.7], [-1.93, 3.88, 7.85], [-1.94, 3.88, 9.67], [-3.88, 3.88, 10.33], [-1.94, 5.82, 10.33], [-3.88, 5.82, 10.99], [-3.88, 5.82, 12.81], [-1.94, 3.88, 12.92], [-3.88, 5.82, 15.41], [-1.94, 3.88, 15.52], [-1.94, 3.88, 17.35], [-3.88, 3.88, 18.01], [-1.94, 5.82, 18.01], [-3.88, 5.82, 18.68], [-3.88, 5.82, 20.51], [-1.94, 3.88, 20.61], [-3.88, 5.82, 23.1], [-1.94, 3.88, 23.21], [-1.95, 3.86, 25.04], [-3.9, 3.87, 25.78], [-1.97, 5.81, 25.74], [-3.85, 5.75, 26.41], [-3.96, 5.77, 28.36], [-1.9, 3.77, 28.87], [-7.75, 5.82, 7.7], [-5.81, 3.88, 7.85], [-5.81, 3.88, 9.67], [-3.88, 7.76, 10.33], [-5.82, 5.82, 10.33], [-7.75, 5.82, 10.99], [-7.75, 5.82, 12.81], [-1.94, 7.75, 12.92], [-7.75, 5.82, 15.41], [-1.94, 7.75, 15.52], [-1.94, 7.75, 17.35], [-3.88, 7.75, 18.01], [-5.82, 5.82, 18.01], [-7.75, 5.82, 18.68], [-7.75, 5.82, 20.51], [-1.94, 7.75, 20.61], [-7.75, 5.82, 23.1], [-1.94, 7.75, 23.21], [-1.94, 7.75, 25.04], [-3.84, 7.77, 25.76], [-5.74, 5.85, 25.59], [-7.66, 5.91, 26.26], [-7.52, 6.05, 28.03], [-1.84, 7.56, 28.29], [0.01, 1.94, 7.7], [-9.69, 7.75, 7.85], [-9.69, 7.76, 9.67], [-0.0, 0.0, 10.33], [1.93, 1.94, 10.33], [-0.0, 1.94, 10.99], [0.0, 1.94, 12.81], [-9.69, 7.75, 12.92], [0.0, 1.94, 15.41], [-9.69, 7.75, 15.52], [-9.69, 7.75, 17.35], [0.0, 0.0, 18.01], [1.94, 1.94, 18.01], [0.0, 1.94, 18.68], [0.0, 1.94, 20.51], [-9.69, 7.75, 20.61], [0.0, 1.94, 23.1], [-9.69, 7.75, 23.21], [-9.7, 7.76, 25.04], [-7.76, 11.6, 25.74], [-9.7, 9.67, 25.78], [-0.07, 1.96, 26.4], [-0.12, 1.98, 28.18], [-9.89, 7.85, 28.29], [0.01, 5.82, 7.7], [1.94, 3.88, 7.85], [1.94, 3.88, 9.67], [-0.0, 3.88, 10.33], [-1.94, 1.94, 10.33], [-0.0, 5.82, 10.99], [0.0, 5.82, 12.81], [1.94, 3.88, 12.92], [0.0, 5.82, 15.41], [1.94, 3.88, 15.52], [1.94, 3.88, 17.35], [0.0, 3.88, 18.01], [-1.94, 1.94, 18.01], [0.0, 5.82, 18.68], [0.0, 5.82, 20.51], [1.94, 3.88, 20.61], [0.0, 5.82, 23.1], [1.94, 3.88, 23.21], [1.92, 3.87, 25.04], [-0.02, 3.85, 25.61], [-1.96, 1.92, 25.61], [0.02, 5.75, 26.4], [0.04, 5.7, 28.18], [1.83, 3.91, 28.87], [-2.14, 1.74, 42.79], [-0.79, 6.21, 41.94], [2.33, 3.09, 41.94], [-9.37, 8.98, 41.43], [-4.59, 4.2, 41.44], [-2.42, 7.84, 40.5], [-9.61, 7.27, 40.49], [0.77, 4.65, 40.45], [-3.72, 3.32, 39.66], [3.32, 4.04, 39.67], [-6.99, 6.59, 39.79], [-10.37, 8.03, 38.85], [-1.67, 7.09, 38.85], [-5.4, 5.01, 38.0], [-8.58, 8.18, 38.0], [-2.14, 1.74, 38.03], [-0.83, 6.25, 37.22], [2.36, 3.06, 37.23], [-7.96, 5.62, 37.22], [-9.41, 9.02, 36.39], [-4.57, 4.17, 36.39], [-2.48, 7.9, 35.52], [-9.57, 7.23, 35.52], [0.77, 4.66, 35.51], [-3.73, 3.33, 34.72], [3.33, 4.05, 34.73], [-6.98, 6.6, 34.86], [-10.39, 8.05, 33.88], [-1.65, 7.07, 33.88], [-3.48, 6.95, 33.04], [-6.63, 10.1, 33.04], [-0.19, 3.7, 32.87], [-0.86, 6.32, 32.21], [2.45, 3.0, 32.21], [-7.95, 5.63, 32.61], [-9.42, 9.09, 31.2], [-4.49, 4.16, 31.2], [-2.57, 8.05, 31.05], [-9.4, 7.13, 31.05], [-7.16, 6.41, 29.84], [-0.2, 3.68, 42.79], [-2.72, 4.27, 41.94], [0.39, 1.15, 41.94], [-7.43, 10.92, 41.43], [-2.65, 6.14, 41.44], [-4.36, 5.9, 40.5], [-7.67, 9.21, 40.49], [-1.17, 2.71, 40.45], [-1.78, 5.26, 39.66], [1.38, 2.11, 39.67], [-5.05, 8.53, 39.79], [-8.43, 9.97, 38.85], [-3.61, 5.15, 38.85], [-3.46, 6.95, 38.0], [-6.64, 10.12, 38.0], [-0.2, 3.68, 38.03], [-2.77, 4.32, 37.22], [0.42, 1.12, 37.23], [-6.02, 7.56, 37.22], [-7.48, 10.95, 36.39], [-2.63, 6.11, 36.39], [-4.41, 5.95, 35.51], [-7.64, 9.18, 35.51], [-1.17, 2.72, 35.51], [-1.78, 5.28, 34.72], [1.38, 2.1, 34.72], [-5.08, 8.51, 34.82], [-8.47, 10.02, 33.88], [-3.56, 5.12, 33.88], [-5.39, 5.0, 33.07], [-8.58, 8.19, 33.07], [-2.12, 1.76, 32.87], [-2.83, 4.4, 32.21], [0.49, 1.09, 32.2], [-6.13, 7.45, 32.48], [-7.51, 11.02, 31.21], [-2.56, 6.08, 31.21], [-4.28, 5.92, 30.28], [-7.66, 9.3, 30.28], [-5.08, 8.5, 30.5]], "largest_force_eV_per_A": 0.022}, "notes_on_the_results": {"warnings": ["The Fermi level has reached r²SCAN's own conduction band, whose carriers hold it back, so the barriers are less sure. The edges are read just behind the relaxed atoms."]}, "run_times": ["structure search with the learned potential PET-MAD and D3 (200 atoms): 393 s on 16 vCPUs (AMD EPYC).", "r²SCAN+rVV10 potentials and edges of a bulk crystal in our DFT code (8 atoms): 14 s on 16 vCPUs (AMD EPYC).", "HSE06 band edges of a bulk crystal in our DFT code (8 atoms): 4 s on 16 vCPUs (AMD EPYC).", "r²SCAN+rVV10 relaxation of a slab in our DFT code, 3 runs (80 to 200 atoms): 107 to 1,524 s each on 16 vCPUs (AMD EPYC, Intel Xeon).", "r²SCAN+rVV10 single point of a slab in our DFT code, 3 runs (80 to 200 atoms): 73 to 568 s each on 16 vCPUs (Intel Xeon)."]}